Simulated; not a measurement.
{"formula": "FrCaBO3", "space_group": "P2_13", "property": "phonon spectrum", "method": {"name": "harmonic phonons by finite displacements in r²SCAN", "program": "The DFT code for the forces and phonopy 4.13 for the interpolation, with our own scripts for the force constants and sums", "known_error": "In our tests of r²SCAN on insulators without moments, the highest optical frequency at Γ, without any longitudinal shift, was typically 1.3% from the measured one (91 crystals) and the entropy at 298 K 1.2% (62), with nine in ten within about 6 and 4%, but one soft polar mode was 30% too low."}, "notes": ["The force constants are from frozen waves at 4 distinct wavevectors, on a superlattice that is at least 15 Å across.", "The LO–TO splitting is from Born charges and ε∞ found by perturbation theory with r²SCAN.", "The optical frequencies at Γ are without the shift of the longitudinal modes.", "The sums over the modes are given whether or not the crystal survives to each temperature, and leave out anharmonicity and thermal expansion.", "An instability between the calculated wavevectors could be missed, as could a weak one to a uniform strain.", "The Debye temperature is that of a Debye spectrum with the same mean frequency, and can lie far from the usual one, which rests on the sound waves.", "The dispersion's lines are in the reciprocal axes of the conventional cell, and run from Γ up to the wave that doubles the primitive cell. A point with * is interpolated, which is least sure for the lowest branches, and can make a real mode imaginary. At ζ = 0 the longitudinal modes have their shift for that direction.", "The vibrations are calculated without spin–orbit coupling, which can shift them with such heavy atoms.", "The remaining notes are on the crystal's structure and ground state.", "Nearly all the compounds of Fr from which the hull is built are copies of like elements' compounds, so a missing competing phase is likelier than usual.", "The gap in r²SCAN is typically 20 to 30% too narrow, by our tests."], "structure": {"cell": {"a": 7.628}, "sites": [["Fr", "4a", 0.1086, 0.1086, 0.1086], ["Ca", "4a", 0.3916, 0.3916, 0.3916], ["B", "4a", 0.8508, 0.8508, 0.8508], ["O", "12b", 0.0141, 0.342, 0.7704]], "relaxed_in": "r²SCAN", "starting_structure": "a guess, made by putting other elements into another crystal's structure, with its cell estimated from like compounds, by learned potentials and a fit to DFT's volumes"}, "values": {"has_imaginary_modes": false, "highest_frequency_cm-1": 1290, "optical_frequencies_at_gamma_cm-1": [42, 42, 45, 45, 45, 49, 50, 50, 50, 79, 79, 79, 103, 113, 113, 134, 134, 134, 148, 152, 152, 152, 171, 171, 173, 173, 173, 219, 219, 219, 240, 240, 240, 314, 314, 314, 314, 314, 319, 319, 319, 332, 332, 332, 342, 610, 610, 611, 611, 611, 640, 640, 640, 744, 748, 748, 748, 887, 887, 887, 888, 1230, 1230, 1238, 1238, 1238, 1245, 1245, 1245], "highest_longitudinal_frequency_at_gamma_cm-1": 1290, "frequencies_at_zone_boundary_cm-1": {"X": [35, 35, 36, 36, 41, 41, 46, 46, 50, 50, 53, 53, 92, 92, 92, 92, 113, 113, 138, 138, 143, 143, 153, 153, 157, 157, 160, 160, 179, 179, 194, 194, 231, 231, 269, 269, 300, 300, 314, 314, 315, 315, 329, 329, 337, 337, 359, 359, 610, 610, 611, 611, 629, 629, 642, 642, 746, 746, 750, 750, 887, 887, 888, 888, 1228, 1228, 1231, 1231, 1247, 1247, 1273, 1273], "M": [37, 37, 39, 39, 42, 42, 46, 46, 48, 48, 57, 57, 81, 81, 86, 86, 121, 121, 129, 129, 142, 142, 148, 148, 165, 165, 173, 173, 191, 191, 202, 202, 207, 207, 255, 255, 314, 314, 315, 315, 325, 325, 332, 332, 337, 337, 339, 339, 611, 611, 611, 611, 631, 631, 641, 641, 746, 746, 750, 750, 887, 887, 888, 888, 1224, 1224, 1234, 1234, 1245, 1245, 1277, 1277], "R": [41, 41, 41, 41, 43, 43, 43, 43, 54, 54, 54, 54, 97, 97, 97, 97, 122, 122, 122, 122, 139, 139, 139, 139, 171, 171, 171, 171, 174, 174, 174, 174, 257, 257, 257, 257, 315, 315, 315, 315, 321, 321, 321, 321, 335, 335, 335, 335, 610, 610, 610, 610, 637, 637, 637, 637, 748, 748, 748, 748, 888, 888, 888, 888, 1223, 1223, 1223, 1223, 1268, 1268, 1268, 1268]}, "dispersion_cm-1": {"(ζ, 0, 0)": {"ζ = 0": [0, 0, 0, 42, 42, 45, 45, 46, 49, 50, 50, 50, 79, 79, 94, 103, 113, 113, 134, 134, 138, 148, 152, 152, 153, 171, 171, 173, 173, 179, 219, 219, 219, 240, 240, 240, 314, 314, 314, 314, 317, 319, 319, 331, 331, 331, 342, 382, 610, 610, 611, 611, 618, 640, 640, 640, 744, 748, 748, 752, 887, 887, 887, 888, 1230, 1230, 1238, 1238, 1242, 1245, 1245, 1290], "ζ = 1/4*": [21, 21, 35, 41, 42, 43, 45, 46, 48, 49, 50, 53, 81, 83, 95, 106, 110, 114, 125, 139, 144, 149, 150, 151, 156, 162, 166, 169, 171, 189, 194, 212, 225, 233, 248, 265, 303, 310, 314, 315, 315, 316, 328, 331, 331, 340, 341, 375, 610, 611, 611, 611, 622, 636, 641, 642, 745, 747, 749, 751, 887, 887, 888, 888, 1229, 1230, 1231, 1235, 1244, 1248, 1257, 1286], "ζ = 1/2": [35, 35, 36, 36, 41, 41, 46, 46, 50, 50, 53, 53, 92, 92, 92, 92, 113, 113, 138, 138, 143, 143, 153, 153, 157, 157, 160, 160, 179, 179, 194, 194, 231, 231, 269, 269, 300, 300, 314, 314, 315, 315, 329, 329, 337, 337, 359, 359, 610, 610, 611, 611, 629, 629, 642, 642, 746, 746, 750, 750, 887, 887, 888, 888, 1228, 1228, 1231, 1231, 1247, 1247, 1273, 1273]}, "(ζ, ζ, 0)": {"ζ = 0": [0, 0, 0, 42, 42, 45, 45, 46, 49, 50, 50, 50, 79, 79, 94, 103, 113, 113, 134, 134, 138, 148, 152, 152, 153, 171, 171, 173, 173, 179, 219, 219, 219, 240, 240, 240, 314, 314, 314, 314, 317, 319, 319, 331, 331, 331, 342, 382, 610, 610, 611, 611, 618, 640, 640, 640, 744, 748, 748, 752, 887, 887, 887, 888, 1230, 1230, 1238, 1238, 1242, 1245, 1245, 1290], "ζ = 1/4*": [24, 27, 40, 40, 42, 44, 44, 47, 48, 49, 51, 54, 79, 83, 99, 102, 105, 122, 127, 136, 140, 143, 152, 156, 157, 158, 167, 169, 179, 186, 197, 208, 217, 226, 250, 275, 298, 313, 314, 315, 316, 322, 328, 330, 334, 338, 340, 367, 610, 611, 611, 612, 624, 635, 641, 643, 745, 747, 750, 751, 887, 887, 888, 888, 1225, 1228, 1235, 1238, 1241, 1244, 1263, 1284], "ζ = 1/2": [37, 37, 39, 39, 42, 42, 46, 46, 48, 48, 57, 57, 81, 81, 86, 86, 121, 121, 129, 129, 142, 142, 148, 148, 165, 165, 173, 173, 191, 191, 202, 202, 207, 207, 255, 255, 314, 314, 315, 315, 325, 325, 332, 332, 337, 337, 339, 339, 611, 611, 611, 611, 631, 631, 641, 641, 746, 746, 750, 750, 887, 887, 888, 888, 1224, 1224, 1234, 1234, 1245, 1245, 1277, 1277]}, "(ζ, ζ, ζ)": {"ζ = 0": [0, 0, 0, 42, 42, 45, 45, 46, 49, 50, 50, 50, 79, 79, 94, 103, 113, 113, 134, 134, 138, 148, 152, 152, 153, 171, 171, 173, 173, 179, 219, 219, 219, 240, 240, 240, 314, 314, 314, 314, 317, 319, 319, 331, 331, 331, 342, 382, 610, 610, 611, 611, 618, 640, 640, 640, 744, 748, 748, 752, 887, 887, 887, 888, 1230, 1230, 1238, 1238, 1242, 1245, 1245, 1290], "ζ = 1/4*": [29, 30, 39, 42, 43, 44, 45, 45, 49, 49, 53, 55, 80, 86, 92, 104, 107, 122, 125, 133, 137, 141, 146, 160, 164, 164, 164, 174, 174, 182, 196, 206, 218, 220, 253, 280, 300, 314, 315, 315, 317, 322, 328, 329, 335, 336, 339, 359, 610, 610, 611, 612, 627, 634, 641, 642, 745, 747, 749, 750, 887, 887, 887, 888, 1224, 1227, 1232, 1234, 1245, 1250, 1266, 1282], "ζ = 1/2": [41, 41, 41, 41, 43, 43, 43, 43, 54, 54, 54, 54, 97, 97, 97, 97, 122, 122, 122, 122, 139, 139, 139, 139, 171, 171, 171, 171, 174, 174, 174, 174, 257, 257, 257, 257, 315, 315, 315, 315, 321, 321, 321, 321, 335, 335, 335, 335, 610, 610, 610, 610, 637, 637, 637, 637, 748, 748, 748, 748, 888, 888, 888, 888, 1223, 1223, 1223, 1223, 1268, 1268, 1268, 1268]}}, "density_of_states": {"bin_width_cm-1": 100, "percent_of_modes": [22, 22, 7, 16, 0, 0, 11, 6, 6, 0, 0, 0, 11]}, "mean_frequency_cm-1": 413, "mean_frequency_by_element_cm-1": {"Fr": 47, "Ca": 237, "B": 883, "O": 437}, "debye_temperature_of_the_mean_frequency_K": 793, "widest_gap_cm-1": 335, "branch_groups": [{"branches": 12, "range_cm-1": [0, 57], "kinetic_energy_percent": {"Fr": 95}}, {"branches": 24, "range_cm-1": [79, 280], "kinetic_energy_percent": {"O": 63, "Ca": 27}}, {"branches": 12, "range_cm-1": [298, 382], "kinetic_energy_percent": {"O": 52, "Ca": 43}}, {"branches": 4, "range_cm-1": [610, 612], "kinetic_energy_percent": {"O": 94}}, {"branches": 4, "range_cm-1": [618, 643], "kinetic_energy_percent": {"O": 97}}, {"branches": 4, "range_cm-1": [744, 752], "kinetic_energy_percent": {"B": 80, "O": 20}}, {"branches": 4, "range_cm-1": [887, 888], "kinetic_energy_percent": {"O": 100}}, {"branches": 8, "range_cm-1": [1223, 1290], "kinetic_energy_percent": {"B": 75, "O": 25}}], "zero_point_energy_meV_per_atom": 76.8, "vibrational_free_energy_meV_per_atom": {"50 K": 76, "100 K": 72, "200 K": 57, "298 K": 34, "600 K": -69, "1000 K": -259}, "vibrational_entropy_J_per_K_mol_atoms": {"50 K": 4.4, "100 K": 10.0, "200 K": 18.9, "298 K": 25.5, "600 K": 39.5, "1000 K": 51.3}, "isochoric_heat_capacity_J_per_K_mol_atoms": {"50 K": 5.9, "100 K": 10.4, "200 K": 15.2, "298 K": 17.9, "600 K": 22.0, "1000 K": 23.7}, "isochoric_specific_heat_at_298_K_J_per_g_K": 0.334, "mean_on_site_force_constant_N_per_m": {"Fr": 34, "Ca": 157, "B": 604, "O": 279}, "rms_displacement_along_one_axis_at_298_K_Å": {"Fr": 0.137, "Ca": 0.1, "B": 0.105, "O": 0.126}, "rms_displacement_along_one_axis_at_0_K_Å": {"Fr": 0.042, "Ca": 0.048, "B": 0.058, "O": 0.067}}, "ground_state": {"method": "r²SCAN", "program": "dft", "energy_above_hull_meV_per_atom": 0, "magnetic_order": "none"}, "notes_on_the_results": {"notes": ["The zone's boundary is listed only where a wave doubles the cell. The softest mode there has 90% of its kinetic energy on Fr, and moves the atoms mostly across the wavevector. Fr moves furthest."]}, "run_times": {"this_property": ["r²SCAN single point (24 atoms, 32 k-points): 28 s on 4 vCPUs (Intel Xeon).", "r²SCAN single point, 55 runs: from 20 s (24 atoms, 32 k-points) to 1.8 min (48 atoms, 16 k-points) on 16 vCPUs (Intel Xeon), summing to 55 min.", "r²SCAN DFPT permittivity and Born charges with their ground state (24 atoms, 3×3×3 k-mesh): 67 s on 16 vCPUs (Intel Xeon).", "phonopy, phonon spectrum and thermal properties from given force constants (24 atoms): 3 s on 4 vCPUs (Intel Xeon).", "phonopy, phonon density of states from given force constants (24 atoms): 1 s on 4 vCPUs (Intel Xeon).", "phonopy, phonon dispersion from given force constants (24 atoms): 2 s on 4 vCPUs (Intel Xeon).", "Together these used 15 vCPU-hours."]}}